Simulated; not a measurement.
{"title": "Diffusion of I through RuAl, as an interstitial", "series": ["I in intermetallic compounds, between the sites", "Light impurities in RuAl, between the sites"], "method": "Plane-wave PAW DFT in VASP 6.6.1, in a neutral periodic cell of the ideal crystal, of fixed size, with no spin–orbit coupling. The supercells have no spin, though PBEsol tested the guest's main structures for a moment. The learned potentials PET-MAD-S 1.6 and PET-OMat-S 1.0 proposed structures and shaped the optimiser's steps, and give none of the values. r²SCAN relaxed them with quicker settings: a coarse 2×2×2 k-mesh, a smearing of 0.2 eV, a cutoff of 400 eV, and softer PAW datasets, some with fewer semicore shells. Those also gave the guest's force constants, by central differences with the host held still. Its final energies are single points at 500 eV, with the recommended or harder datasets, on a 5×5×5 mesh in the coarse mesh's density (Harris's energy), extrapolated from a smearing of 0.1 eV to none. For those each structure was given any symmetry that it had within 0.1 Å, and stretched to those datasets' lattice, which was relaxed at 800 eV. r²SCAN+rVV10, PBEsol and RPBE gave single points at those structures on the coarse mesh, stretched to each one's own lattice (for r²SCAN+rVV10 only to first order, by the pressure), and take r²SCAN's correction for the mesh and its force constants. Each relaxed its own gases and elements.", "search": "Between them the potentials found 36 forms and tried 233 paths. r²SCAN's runs on those that could matter numbered 52 for single points, 4 for relaxations and 8 for searches for saddles. Each new saddle that converged was followed down to its ends. Twenty random cases were searched again, harder and from another seed but with the same potentials. They gave no path that was over 0.02 eV (1%) lower. The guest may push out a host atom that stays near, but the crystal has no other defect. In a real film, grain boundaries are often much faster than the lattice.", "definitions": "A migration barrier is the highest saddle of the lowest path found on which the guest can travel without end in those directions, over its lowest form. Directions are on the conventional cell's three axes. The diffusivity is a lone interstitial's, from harmonic transition-state theory for each hop found, summed over the crystal's network of them. It counts only the guest's own vibrations, and leaves out the host's, tunnelling, recrossing, expansion, melting and changes of phase. The theory fails where a barrier is under a few kT, and an error of 0.1 eV is 0.75 decades at 400 °C. The activation energy and D₀ are those of the tangent to ln D against 1/kT. The permeability is the interstitials' steady flux times a film's thickness, with 1 bar of each named gas on one side and no guest on the other. It assumes a dilute solution, surfaces in equilibrium with the gases, and that no compound of the guest forms, so under a reactive gas it's only a coefficient, to be scaled down to the guest's real activity. A relaxation volume is the defect's swelling of the crystal at a fixed shape: the rise in the cell's pressure times its volume, over the bulk modulus for an even scaling of the perfect crystal. A free crystal's can differ much where the crystal is anisotropic or its atoms shift under pressure, and a small one even in sign. The strain energy is roughly what the even swelling would release, and hasn't been taken off.", "known_errors": "We found no sound measurement for this sort of guest and host, so these values are unchecked. In tests, a still finer mesh moved barriers by up to 0.04 eV (3%) in eight cases, harder datasets at 600 eV by up to 0.01 eV (1%) in six, and a self-consistent density by as much in five. The fine mesh's own correction can be 0.2 eV (about 10%), so the path that the coarse one chose may not be quite the lowest. The cell's size wasn't tested. Relaxation volumes come from the coarse mesh, and were up to 12% off for five interstitials, and probably about 20% for copper's vacancy, though one doubtful test gave 50%. A hop that seemed to lie well under the highest had only one single point, which can miss its top.", "doubts": ["Some of these results are doubtful; see the notes after them."], "host": {"name": "RuAl", "structure": "CsCl type", "space_group": "Pm-3m (221)", "r²SCAN lattice constants, Å": [2.983, 2.983, 2.983], "r²SCAN bulk modulus, under a uniform stretch with no relaxation, GPa": 222, "supercell": "108 sites, about 13 Å or more from their images", "formation energy, eV per atom": {"r²SCAN": -0.72, "r²SCAN+rVV10": -0.71, "PBEsol": -0.63, "RPBE": -0.64}, "r²SCAN mean Bader charges, e": {"Ru": -2.05, "Al": 2.05}}, "traps": "In r²SCAN, the Al vacancy binds this guest by 8.76 eV. That vacancy isn't a plain one: when alone a host atom takes another element's site. In r²SCAN, the Ru vacancy binds this guest by 6.26 eV. That vacancy isn't a plain one: with the guest a host atom takes another element's site. With vacancies in equilibrium, r²SCAN has at most about 10^-35 of the guests as interstitials at 400 °C. So a measured diffusivity would be that much lower, unless the guest moves faster with vacancies, which wasn't calculated. Such traps lower the effective diffusivity, but not the steady permeation by interstitials.", "values": {"migration barrier in all three dimensions, eV": {"static": {"r²SCAN": 1.64, "r²SCAN+rVV10": 1.71, "PBEsol": 1.79, "RPBE": 1.44}, "with zero-point energies": {"r²SCAN": 1.63, "r²SCAN+rVV10": 1.7, "PBEsol": 1.78, "RPBE": 1.43}}, "agreement": "r²SCAN, r²SCAN+rVV10, PBEsol and RPBE put the lowest static barrier from 1.44 to 1.79 eV, a spread of 21% of r²SCAN's value.", "diffusivity": {"log₁₀ D, with D in m²/s": {"100 °C": {"r²SCAN": -29.3, "r²SCAN+rVV10": -30.1, "PBEsol": -30.9, "RPBE": -26.3}, "400 °C": {"r²SCAN": -19.5, "r²SCAN+rVV10": -19.9, "PBEsol": -20.2, "RPBE": -17.6}, "800 °C": {"r²SCAN": -15.0, "r²SCAN+rVV10": -15.2, "PBEsol": -15.2, "RPBE": -13.7}}, "activation energy at 400 °C, eV": {"r²SCAN": 1.63, "r²SCAN+rVV10": 1.69, "PBEsol": 1.78, "RPBE": 1.42}, "log₁₀ D₀ at 400 °C, with D₀ in m²/s": {"r²SCAN": -7.3, "r²SCAN+rVV10": -7.3, "PBEsol": -6.8, "RPBE": -7.0}}, "log₁₀ of the permeability, in atoms m⁻¹ s⁻¹": {"under I₂": {"100 °C": {"r²SCAN": -117.6, "r²SCAN+rVV10": -116.1, "PBEsol": -111.8, "RPBE": -114.3}, "400 °C": {"r²SCAN": -57.3, "r²SCAN+rVV10": -56.5, "PBEsol": -54.1, "RPBE": -55.5}, "800 °C": {"r²SCAN": -29.3, "r²SCAN+rVV10": -28.8, "PBEsol": -27.3, "RPBE": -28.2}}, "under HI and H₂": {"100 °C": {"r²SCAN": -119.2, "r²SCAN+rVV10": -117.6, "PBEsol": -113.6, "RPBE": -115.5}, "400 °C": {"r²SCAN": -58.5, "r²SCAN+rVV10": -57.6, "PBEsol": -55.3, "RPBE": -56.4}, "800 °C": {"r²SCAN": -30.2, "r²SCAN+rVV10": -29.6, "PBEsol": -28.2, "RPBE": -28.9}}}}, "the lowest form, in r²SCAN": {"form": "The guest is on a site of Al, 0.07 Å from its centre. Site with no atom of its own within 0.7 Å: Al (3.1 Å from the guest). An atom of Al (3.3 Å from the guest) lies off the sites, or shares one. An atom of Al (3.3 Å from the guest) lies off the sites, or shares one.", "guest's nearest atoms' distances, Å": {"Ru": [2.53, 2.53, 2.55, 2.55, 2.57, 2.57, 2.69, 2.69], "Al": [3.05, 3.12, 3.12, 3.12, 3.12]}, "guest's Bader charge, e": 0.12, "guest's Bader volume, Å³": 16.2, "quanta of the guest's vibrations, meV": [21, 24, 27], "relaxation volume, Å³": 30.0, "strain energy of the fixed cell, eV": 0.43, "atoms around the guest (x y z from it, Å)": "Ru -1.39 -1.39 1.60; Ru 1.39 1.39 1.60; Ru -1.49 -1.49 -1.43; Ru 1.49 1.49 -1.43; Ru 1.49 -1.49 -1.47; Ru -1.49 1.49 -1.47; Ru 1.66 -1.66 1.31; Ru -1.66 1.66 1.31; Al 0.00 0.00 -3.05; Al -3.12 -0.02 0.04; Al -0.02 -3.12 0.04; Al 3.12 0.02 0.04; Al 0.02 3.12 0.04; Al 0.76 -0.76 3.14; Al -0.76 0.76 3.14"}, "the highest saddle for travel in all three dimensions, in r²SCAN": {"on a hop in which": "an atom of Ru moves 1.54 Å, the guest moves 1.51 Å and an atom of Ru moves 1.14 Å", "form": "The guest lies 1.41 Å from the nearest site, which is one of Ru. Site with no atom of its own within 0.7 Å: Ru (1.4 Å from the guest). An atom of Ru (2.4 Å from the guest) lies off the sites, or shares one.", "guest's nearest atoms' distances, Å": {"Ru": [2.36, 2.4, 2.59, 2.82], "Al": [2.4, 2.4, 2.83, 2.83]}, "guest's Bader charge, e": -0.73, "guest's Bader volume, Å³": 20.2, "quanta of the guest's vibrations across the path, meV": [23, 26], "relaxation volume, Å³": 37.6, "strain energy of the fixed cell, eV": 0.68, "atoms around the guest (x y z from it, Å)": "Ru 0.00 0.90 2.18; Al -2.07 -1.16 -0.33; Al 2.07 -1.16 -0.33; Ru 0.00 0.82 -2.26; Ru 0.00 -2.26 1.27; Ru 0.00 -2.24 -1.72; Al 1.61 2.31 -0.29; Al -1.61 2.31 -0.29; Ru -2.91 0.65 1.26; Ru 2.91 0.65 1.26; Al 1.63 -0.97 2.83; Al -1.63 -0.97 2.83"}, "path": {"about": "These hops can be repeated without end, with any steps between forms that differ by under 0.35 Å, which are taken to have no barrier and aren't listed. Energies here are r²SCAN's with the quicker settings, which can be 0.1 eV or more off, over form A, which is the lowest. A form with no energy wasn't fully relaxed in DFT, and its shape may be a learned potential's. A is in none of these hops, so the barrier includes their forms' height over it, and reaching them from A may cost more.", "forms": {"A": {"energy, eV": 0.0, "form": "The guest is on a site of Al, 0.07 Å from its centre. Site with no atom of its own within 0.7 Å: Al (3.1 Å from the guest). An atom of Al (3.3 Å from the guest) lies off the sites, or shares one. An atom of Al (3.3 Å from the guest) lies off the sites, or shares one.", "guest's nearest atoms' distances, Å": {"Ru": [2.53, 2.53, 2.55, 2.55, 2.57, 2.57, 2.69, 2.69], "Al": [3.05, 3.12, 3.12, 3.12, 3.12]}}, "B": {"energy, eV": null, "form": "The guest is on a site of Ru, 0.57 Å from its centre. Site with no atom of its own within 0.7 Å: Ru (3.5 Å from the guest). An atom of Ru (2.4 Å from the guest) lies off the sites, or shares one. An atom of Ru (4.7 Å from the guest) lies off the sites, or shares one.", "guest's nearest atoms' distances, Å": {"Ru": [2.39, 2.53, 2.77, 2.84, 3.0, 3.1], "Al": [2.59, 2.63, 2.68, 2.73, 3.05]}}, "C": {"energy, eV": null, "form": "The guest lies 1.5 Å from the nearest site, which is one of Al. Sites with no atom of their own within 0.7 Å: Al (1.5 Å from the guest), Al (1.5 Å from the guest). An atom of Al (2.3 Å from the guest) lies off the sites, or shares one. An atom of Al (2.3 Å from the guest) lies off the sites, or shares one.", "guest's nearest atoms' distances, Å": {"Al": [2.33, 2.33], "Ru": [2.39, 2.39, 2.44, 2.44]}}}, "hops": [{"from": "B", "to": "C", "in which": "an atom of Ru moves 1.54 Å, the guest moves 1.51 Å and an atom of Ru moves 1.14 Å", "top, eV": 1.57}, {"from": "C", "to": "B", "in which": "an atom of Ru moves 1.54 Å, the guest moves 1.51 Å and an atom of Ru moves 1.14 Å", "top, eV": 1.57}]}, "notes_on_the_results": {"doubts": ["In the lowest interstitial at least one of the host's atoms has left its own site, which may take a high barrier. The values assume that such an atom stays near, though it may go off altogether and leave the guest with a vacancy.", "The fixed cell holds 0.43 eV of strain with the lowest interstitial, and in a larger one its energy would probably be lower by half of that or more.", "The fixed cell holds 0.68 eV of strain with the highest saddle, and in a larger one its energy would probably be lower by half of that or more."]}, "run_times": ["a perfect crystal, relaxed in r²SCAN in VASP, 4 runs (1 to 2 atoms): 42 to 171 s each on 32 vCPUs (AMD EPYC, Intel Xeon).", "a perfect crystal, relaxed in PBEsol in VASP, 3 runs (1 to 2 atoms): 27 to 61 s each on 32 vCPUs (AMD EPYC).", "a perfect crystal, relaxed in RPBE in VASP, 3 runs (1 to 2 atoms): 25 to 104 s each on 32 vCPUs (AMD EPYC).", "a perfect crystal, relaxed in r²SCAN+rVV10 in VASP, 3 runs (1 to 2 atoms): 52 to 169 s each on 32 vCPUs (AMD EPYC, Intel Xeon).", "a reference gas, relaxed in r²SCAN in VASP, with its vibrations, 3 runs (2 atoms): 191 to 381 s each on 16 vCPUs (AMD EPYC, Intel Xeon).", "a reference gas, relaxed in PBEsol in VASP, with its vibrations, 3 runs (2 atoms): 65 to 195 s each on 16 vCPUs (AMD EPYC).", "a reference gas, relaxed in RPBE in VASP, with its vibrations, 3 runs (2 atoms): 65 to 102 s each on 16 vCPUs (AMD EPYC).", "a reference gas, relaxed in r²SCAN+rVV10 in VASP, with its vibrations, 3 runs (2 atoms): 435 to 550 s each on 16 vCPUs (AMD EPYC, Intel Xeon).", "single points in r²SCAN and r²SCAN+rVV10 in VASP, with Bader charges by critic2, and r²SCAN's levels on the fine mesh, 6 runs (108 to 109 atoms): 3,642 to 6,571 s each on 32 vCPUs (AMD EPYC).", "a PBEsol single point in VASP, on the coarse mesh, 6 runs (108 to 109 atoms): 600 to 1,472 s each on 16 vCPUs (AMD EPYC, Intel Xeon).", "a RPBE single point in VASP, on the coarse mesh, 6 runs (108 to 109 atoms): 712 to 1,159 s each on 16 vCPUs (AMD EPYC).", "a search for forms and paths with the learned potential PET-MAD-S 1.6, which only proposes structures (109 atoms): 3,483 s on 8 vCPUs (AMD EPYC).", "a search for forms and paths with the learned potential PET-OMat-S 1.0, which only proposes structures (109 atoms): 1,489 s on 8 vCPUs (AMD EPYC).", "the choice of the next runs, with any further paths from the learned potential PET-MAD-S 1.6, 14 runs: 5 to 159 s each on 4 vCPUs (AMD EPYC, Intel Xeon).", "a r²SCAN single point in VASP, to screen a proposed structure, 52 runs (109 atoms): 408 to 1,301 s each on 16 vCPUs (AMD EPYC, Intel Xeon).", "a r²SCAN relaxation in VASP, with the guest's force constants, 4 runs (109 atoms): 1,241 to 5,221 s each on 32 vCPUs (AMD EPYC, Intel Xeon).", "a r²SCAN search for a saddle in VASP, with the guest's force constants and a descent to its ends, 6 runs (109 atoms): 2,213 to 5,393 s each on 32 vCPUs (AMD EPYC).", "a r²SCAN search for a saddle in VASP, from an elastic band, with the guest's force constants and a descent to its ends, 2 runs (109 atoms): 12,497 to 13,920 s each on 32 vCPUs (AMD EPYC).", "PBEsol single points in VASP, with and without spin, 2 runs (109 atoms): 1,253 to 1,380 s each on 16 vCPUs (AMD EPYC, Intel Xeon)."]}